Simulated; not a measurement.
{"formula": "Mg5Ge3", "space_group": "I4/mcm", "property": "plasma frequency and Fermi velocity", "method": {"name": "r²SCAN", "program": "The DFT code and BoltzTraP2 26.3.1", "known_error": "In our tests on 28 metals, its plasma frequencies missed the measured ones by 13% in the median and were mostly too high, most of all in the magnets Fe and FeSn, at 1.7 and 2.6 times the measured."}, "notes": ["BoltzTraP2 interpolated the bands from 452 irreducible k-points. The sums over the Fermi surface are at 300 K, without spin–orbit coupling. The plasma frequency is Drude's, unscreened. All electrons are taken to have one mean free path λ, which isn't calculated. Correlations that make electrons heavier are left out."], "structure": {"cell": {"a": 6.828, "c": 13.673}, "sites": [["Mg", "4c", 0, 0, 0], ["Mg", "16l", 0.1739, 0.6739, 0.148], ["Ge", "4a", 0, 0, 0.25], ["Ge", "8h", 0.3715, 0.8715, 0]], "relaxed_in": "r²SCAN", "starting_structure": "a guess, made by putting other elements into another crystal's structure, and relaxing or resizing it with learned potentials"}, "values": {"plasma_frequency_eV": 3.36, "rms_fermi_velocity_1e5_m_per_s": 5.35, "resistivity_times_mean_free_path_1e-16_ohm_m2": 24.9, "lowest_plasma_frequency_eV": 2.57, "highest_plasma_frequency_eV": 3.7, "resistivity_times_mean_free_path_along_best_axis_1e-16_ohm_m2": 21.0, "resistivity_times_mean_free_path_along_worst_axis_1e-16_ohm_m2": 40.0}, "ground_state": {"method": "r²SCAN", "program": "dft", "energy_above_hull_meV_per_atom": 147, "magnetic_order": "none"}, "notes_on_the_results": {"notes": ["The plasma frequency is 3.70 eV in the ab plane and 2.57 along c, with a root mean square of 3.36. On their own k-mesh, these sums have 0.30 states per eV and atom at the Fermi level.", "The resistivity times λ is 21.0 × 10⁻¹⁶ Ω m² in the ab plane and 40.0 along c, with a harmonic mean of 24.9."]}, "run_times": {"this_property": ["r²SCAN single point with band energies, 7 runs (16 atoms, 147 k-points): from 8 s (bands at 30 k-points) to 44 s (bands at 320 k-points) on 16 vCPUs, summing to 2.6 min.", "BoltzTraP2, band interpolation and Boltzmann transport, 4 runs (16 atoms, 5 bands): from 3 s (30 irreducible k-points) to 5 s (452 irreducible k-points) on 4 vCPUs (Intel Xeon), summing to 15 s.", "Together these used 43 vCPU-minutes."]}}